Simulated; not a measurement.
{"reaction": "Pt(CH3)2(CO) + N2H4 → Pt(CH3)2(NH2)2(CO)", "what": "Oxidative addition in the gas: the metal inserts into the N–NH2 bond of N2H4.", "about": "One reaction of two uncharged molecules in the gas. The first is a precursor for atomic layer or chemical vapour deposition, a fragment of one or the product of its earlier exchanges, and the other a co-reactant, etchant, by-product or radical that it may meet. Such reactions run where doses overlap, and are only analogues of those on a surface. The reaction was listed by rule, so the same pair may react faster in another way, and its molecules may never have been made. Each is taken as a monomer, though some, such as BH3 and many of Al's, dimerise. Formulas show which atoms are joined, and no multiple bonds.", "method": {"program": "PySCF 2.15.1, in Gaussian basis sets with density fitting. Elements beyond Kr have scalar-relativistic core potentials, and lighter ones no relativity.", "search": "The learned potential OrbMol-v2 searched each molecule's shapes, conformers and spins. It sought the path from random guesses with the bonds half made, and by drawing the free molecules together, and followed each saddle down on both sides. Isomers of one complex are taken to interconvert freely.", "structures": "The lowest few forms of each molecule and the lowest path's saddles were relaxed in ωB97X-D3(BJ), in def2-TZVP with def2-SVP on C and H. So were that path's intermediates, and the reactants' complex and the deepest one where the potential binds them by over 34 kJ/mol, in one whole spin. That functional also gave the harmonic vibrations (by finite differences), the dipoles, the Mayer bond orders and the Hirshfeld charges, whose free atoms are spherical, spin-restricted Hartree–Fock ones.", "energies": "Single points on those structures in def2-TZVPD, with no counterpoise correction. ωB97M-V is the main method, and each molecule has the spin that is lowest in it. Open shells are unrestricted, and so is a singlet saddle, pair's complex or molecule with a partly filled d shell, where ωB97X-D3(BJ) finds that lower. Those states were tested for stability only in that functional, from which the others start. The d⁰ molecules of Cr, Ru and Os were tested too, unless a doubt says otherwise, but are taken as open shells only where all four functionals prefer that by 8 kJ/mol or more, since exact exchange favours it. Other singlet molecules are restricted and untested. r²SCAN has no exact exchange, and usually puts barriers too low. Spin–orbit coupling is left out, but for the levels of free O, OH and halogen atoms, which are from separate first-order PBE0 runs in our DFT code.", "CCSD(T)": "On restricted Hartree–Fock orbitals with a frozen core, in def2-TZVPP, plus MP2's change on going to def2-QZVPP. It isn't extrapolated to a complete basis. Transition metals' outer s and p shells, and the d shells of Ga to Br and In to I, are correlated in these valence bases with no counterpoise correction, which overbinds their saddles and complexes (by up to 26 kJ/mol, or 39%, in a few tests in MP2).", "thermal_terms": "Ideal gases at 1 bar, of rigid rotors with unscaled harmonic vibrations, each in one conformer. The entropy of modes under about 100 cm⁻¹ is damped by Grimme's formula. All the methods share these terms.", "rates": "Transition-state theory from the free reactants over each saddle, with Eckart's tunnelling. That is in series with their meeting, as hard spheres 5 Å across, and with the products' parting, by detailed balance with such a meeting (or for a single product, with its falling apart at kT/h). They're forward rates, in the limit of high pressure, with any complex in a steady state. An error of 10 kJ/mol changes one eightfold at 300 °C. The shared entropies' error can be tenfold too, and isn't in the spread."}, "known_errors": ["Against measurements on small molecules, ωB97M-V missed three of our five marks. Its reaction enthalpies are off by 7 kJ/mol on average (8%) in 27 cases with no transition metal, which passed, and by 20 (24%) in 14 with one, which missed. Its 16 rates of abstraction are off threefold on average, which passed. Its 12 other rates are off twentyfold, and their changes between like cases by 106%, which missed. The worst are its only two of transition metals: Ti(NMe2)4 with NH3 is ten million times too slow, for no known reason, and Fe(CO)4 with H2, which changes spin, 20,000 times too fast. Its 20 activation energies are off by 7 kJ/mol (42%), which missed. In that order CCSD(T), which lacks that Ti case, is off by 6%, 16%, elevenfold, eightfold and 21%. Four more cases have no calculated rate. Nearly all the rates are of silanes and germanes, and none is of Mo, W, Ru, Rh or Ir, nor of an exchange between centres, a silylation, an addition to an oxo or a transfer of O.", "In 47 random cases with a rate, most of them small, a separate search from other random starts gave one over ten times higher in 1 (2%), by 300,000 times, and over ten times lower in 2.", "DFT refines only the potential's lowest saddle for a stage, unless that fails. "], "molecules": {"Pt(CH3)2(CO)": {"spin": "singlet", "charges_e": ["Pt +0.26"], "dipole_D": 0.63, "symmetry_number": 1}, "N2H4": {"spin": "singlet", "reacting_bonds": ["N–N 1.42 Å, order 1.08"], "charges_e": ["N -0.23"], "dipole_D": 2.04, "symmetry_number": 2}, "Pt(CH3)2(NH2)2(CO)": {"spin": "singlet", "reacting_bonds": ["Pt–N 1.99 Å, order 0.82", "Pt–N 1.98 Å, order 0.90"], "charges_e": ["Pt +0.52"], "dipole_D": 1.86, "symmetry_number": 1}}, "the_parted_bond_in_the_product": "N–N 2.70 Å, order 0.00", "reaction_enthalpy_at_298_K_kJ_mol": {"ωB97M-V": -48.3, "PW6B95-D3(BJ)": -44.5, "PBE0-D3(BJ)": -52.7, "r²SCAN-D4": -85.6, "CCSD(T)": -77.8, "range": "41.1 kJ/mol, 67% of their mean size", "signs": "agree"}, "of_which_zero_point_kJ_mol": 3.8, "reaction_entropy_at_298_K_J_mol_K": -175.8, "ωB97M-V_reaction_free_energy_at_1_bar_kJ_mol": {"100 °C": 17.1, "200 °C": 33.9, "300 °C": 50.3, "400 °C": 66.2}, "paths": [{"whole_spin": "singlet", "tries": 192, "path": "The lowest found. A lower one may exist.", "stages": [{"saddle_between": "the reactants' complex and the product, by descents on the potential, whose saddle is like this one", "imaginary_mode_cm-1": "742i", "enthalpy_over_the_free_reactants_at_298_K_kJ_mol": {"ωB97M-V": 141.2, "PW6B95-D3(BJ)": 137.5, "PBE0-D3(BJ)": 133.2, "r²SCAN-D4": 96.5, "CCSD(T)": 112.1, "range": "44.7 kJ/mol, 36% of their mean size", "signs": "agree"}, "of_which_zero_point_kJ_mol": -3.2, "entropy_at_298_K_J_mol_K": -172.0, "parting": ["N–N 2.02 Å, order 0.57"], "forming": ["Pt–N 2.10 Å, order 0.55", "Pt–N 2.23 Å, order 0.46"], "charge_on_the_first_reactants_atoms_e": -0.01, "spin_on_them": 0.36, "structure_Å": "Pt 0.00 0.00 0.00; C 1.06 1.74 0.40; H 2.07 1.68 -0.04; H 1.17 1.97 1.47; H 0.54 2.59 -0.08; C 0.79 0.19 -1.91; H 0.44 -0.62 -2.58; H 0.49 1.14 -2.37; H 1.89 0.15 -1.88; C -0.70 0.05 1.80; O -1.09 0.15 2.87; N -1.16 -1.60 -0.72; H -1.70 -2.26 -0.18; H -1.06 -1.92 -1.68; N 0.67 -2.13 -0.06; H 0.23 -2.91 0.42; H 0.94 -2.45 -0.98"}], "lowest_complexes_found": [{"what": "the reactants' complex", "enthalpy_over_the_free_reactants_at_298_K_kJ_mol": {"ωB97M-V": -119.3, "PW6B95-D3(BJ)": -107.7, "PBE0-D3(BJ)": -117.6, "r²SCAN-D4": -118.6, "range": "11.6 kJ/mol, 10% of their mean size", "signs": "agree"}, "entropy_at_298_K_J_mol_K": -165.5, "parting": ["N–N 1.43 Å, order 1.05"], "forming": ["Pt–N 2.19 Å, order 0.39", "Pt–N 3.07 Å, order 0.00"], "charge_on_the_first_reactants_atoms_e": -0.22}]}], "rates": {"°C": [100, 200, 300, 400], "log10_rate_constant_cm3_per_molecule_and_s": {"ωB97M-V": [-35.0, -30.7, -27.8, -25.8], "PW6B95-D3(BJ)": [-34.5, -30.3, -27.5, -25.5], "PBE0-D3(BJ)": [-33.9, -29.8, -27.1, -25.1], "r²SCAN-D4": [-28.8, -25.8, -23.8, -22.3], "CCSD(T)": [-30.9, -27.5, -25.2, -23.5], "range": [6.2, 4.9, 4.0, 3.5]}, "ωB97M-V_log10_chance_per_collision": [-25.6, -21.4, -18.5, -16.5], "ωB97M-V_limited_at_300_°C_by": "a saddle", "ωB97M-V_tunnelling_factor_at_the_highest_saddle": [1.4, 1.3, 1.2, 1.1]}, "doubts": ["A single product has to lose its energy in collisions, so at a reactor's low pressure the rate can be far lower, or the product may fall apart in another way.", "Some of these results are doubtful; see the notes after them."], "notes_on_the_results": {"doubts": ["The singlet saddle mixes spins (⟨S²⟩ is 0.20 in ωB97M-V, for 0), so one determinant describes it poorly, and nothing was projected out."]}, "run_times": ["search over shapes, conformers and spins, with the learned potential OrbMol-v2, 3 runs (6 to 17 atoms): 16 to 118 s each on 4 vCPUs (AMD EPYC).", "ωB97X-D3(BJ) relaxations and vibrations, and single points in four functionals, in PySCF, 2 runs (11 to 17 atoms): 239 to 1,397 s each on 8 vCPUs (AMD EPYC, Intel Xeon).", "ωB97X-D3(BJ) relaxations and vibrations, and single points in four functionals, in PySCF (6 atoms): 35 s on 4 vCPUs (AMD EPYC).", "search for a reaction's path, with the learned potential OrbMol-v2, 3 runs (17 atoms): 279 to 495 s each on 16 vCPUs (AMD EPYC, Intel Xeon).", "ωB97X-D3(BJ) saddle search and vibrations, and single points in four functionals, in PySCF (17 atoms): 2,435 s on 8 vCPUs (AMD EPYC).", "ωB97X-D3(BJ) relaxation of a complex, its vibrations, and single points in four functionals, in PySCF (17 atoms): 1,111 s on 8 vCPUs (Intel Xeon).", "CCSD(T) in a triple-zeta basis, and MP2 in that and a quadruple-zeta one, in PySCF, 2 runs (17 atoms): 1,708 to 3,403 s each on 32 vCPUs (AMD EPYC).", "CCSD(T) in a triple-zeta basis, and MP2 in that and a quadruple-zeta one, in PySCF (11 atoms): 671 s on 16 vCPUs (AMD EPYC).", "CCSD(T) in a triple-zeta basis, and MP2 in that and a quadruple-zeta one, in PySCF (6 atoms): 22 s on 4 vCPUs (AMD EPYC)."]}